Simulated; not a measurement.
{"series": "Adsorption of single atoms on Si₀.₅Ge₀.₅(100), with OH on each dimer's Si and H on its Ge, on alternate sides of the row", "what_changes": "the element", "about": "These values are gathered from the members' own records, and the series may have further members that aren't given here. A pair of members is compared in the methods that have both. The methods disagree on it if two put it in opposite orders, each by more than any stated margin, and it's otherwise too close to tell if one is within that margin. Signs are counted likewise. A percentage is null where the mean size is within the margin. Agreement between methods doesn't show that they're right.", "quantities": [{"quantity": "adsorption energy, in eV", "methods_and_checks": ["Plane-wave PAW DFT, with one adsorbate in a periodic slab's cell. A learned potential proposed the poses, r²SCAN+rVV10 relaxed the best, and the other functionals took its lowest structure, which they relaxed again on metals and left as it was elsewhere, so another form may be lower in them. Each value is for the lowest structure found in which the adsorbate stays whole, counted from the clean slab and the free adsorbate, and is negative for binding. A member that reacted in every start, or in effect in its lowest structure, is missing. Reactions weren't searched for and no barrier was calculated, so a member with no remark on a lower product may be only metastable too. Members can also differ in their cell, as each one's coverage shows, and unlike surfaces in their slab's thickness and in how fully they're ended."], "members": [{"member": "H", "note": "0.8 per nm²; H bonded to the surface's Si at 1.50 Å, with 1 Ge–Si bond of the slab opened; its class is unchecked against measurements", "r²SCAN+rVV10": -1.53, "rev-vdW-DF2": -1.59, "RPBE-D3": -1.52, "HSE06-D3": -1.44, "ωB97M-V": -1.56}, {"member": "N", "note": "0.8 per nm²; N bonded to the surface's Si at 1.66 Å, with 1 Si–Si bond of the slab opened, reaching below the outermost atoms; its class is unchecked against measurements; its own record has a doubt", "r²SCAN+rVV10": -4.6, "rev-vdW-DF2": -4.88, "RPBE-D3": -4.57, "HSE06-D3": -4.45}, {"member": "O", "note": "0.8 per nm²; O bonded to the surface's Si at 1.63 Å, with 1 Si–Si bond of the slab opened, reaching below the outermost atoms; its class is unchecked against measurements", "r²SCAN+rVV10": -6.74, "rev-vdW-DF2": -6.78, "RPBE-D3": -6.26, "HSE06-D3": -6.49, "ωB97M-V": -6.81}, {"member": "F", "note": "0.8 per nm²; F bonded to the surface's Si at 1.61 Å, with 1 Ge–Si bond of the slab opened, reaching below the outermost atoms; its class is unchecked against measurements", "r²SCAN+rVV10": -4.28, "rev-vdW-DF2": -4.37, "RPBE-D3": -4.08, "HSE06-D3": -4.04, "ωB97M-V": -4.16}, {"member": "Cl", "note": "0.8 per nm²; Cl bonded to the surface's Si at 2.08 Å, with 1 Ge–Si bond of the slab opened; its class is unchecked against measurements", "r²SCAN+rVV10": -2.36, "rev-vdW-DF2": -2.28, "RPBE-D3": -2.22, "HSE06-D3": -2.31, "ωB97M-V": -2.29}], "agreement": {"margin": 0.05, "all methods": {"on_each_member's_sign": {"agree": 5, "disagree": 0}, "on_each_pair's_order": {"agree": 10, "disagree": 0}}, "rev-vdW-DF2 against r²SCAN+rVV10": {"on_each_member's_sign": {"agree": 5, "disagree": 0}, "on_each_pair's_order": {"agree": 10, "disagree": 0}, "mean_difference": -0.078, "mean_absolute_difference_as_percent_of_the_mean_size": 2.8, "mean_absolute_difference_in_changes_between_members_as_percent_of_their_mean_size": 6.1}, "RPBE-D3 against r²SCAN+rVV10": {"on_each_member's_sign": {"agree": 5, "disagree": 0}, "on_each_pair's_order": {"agree": 10, "disagree": 0}, "mean_difference": 0.172, "mean_absolute_difference_as_percent_of_the_mean_size": 4.4, "mean_absolute_difference_in_changes_between_members_as_percent_of_their_mean_size": 8.8}, "HSE06-D3 against r²SCAN+rVV10": {"on_each_member's_sign": {"agree": 5, "disagree": 0}, "on_each_pair's_order": {"agree": 10, "disagree": 0}, "mean_difference": 0.156, "mean_absolute_difference_as_percent_of_the_mean_size": 4.0, "mean_absolute_difference_in_changes_between_members_as_percent_of_their_mean_size": 4.3}, "ωB97M-V against r²SCAN+rVV10": {"on_each_member's_sign": {"agree": 4, "disagree": 0}, "on_each_pair's_order": {"agree": 6, "disagree": 0}, "mean_difference": 0.0225, "mean_absolute_difference_as_percent_of_the_mean_size": 1.9, "mean_absolute_difference_in_changes_between_members_as_percent_of_their_mean_size": 3.8}}}]}